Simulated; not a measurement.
{"material": "amorphous Al₄₇Si₄₂Ta₁₁ oxynitride with 14% N", "family": "silicate, aluminate and oxynitride glasses", "design": {"Al": 47, "Mg": 0, "Sr": 0, "La": 0, "Y": 0, "Sc": 0, "Ta": 11, "Ti": 0, "nitrogen": 14}, "nominal_atomic_percent": {"Al": 17.4, "Si": 15.55, "Ta": 4.07, "O": 54.16, "N": 8.82}, "method": "One small cell of this glass, which a learned potential quenched from the melt. r²SCAN in the DFT code relaxed the atoms without spin, in a cell whose volume the potential had set, and HSE06 was run on the result. A gap lies between a cell's highest filled and lowest empty levels at Γ, so tail and defect states count. The formation energy is from the elements' crystals and O₂ and N₂ molecules, with no correction. The quench is many orders of magnitude faster than any real melt's, and the glass has no hydrogen or pores, so a deposited film may be denser or lighter. This composition may crystallise, unmix or lose nitrogen when it is really melted.", "check_against_measurements": "None of these values has been checked against measurements.", "atoms_in_the_cell": {"Al": 14, "N": 7, "O": 42, "Si": 12, "Ta": 3}, "shows_crystalline_order": false, "formation_energy_ev_per_atom": -2.686, "r2scan_gap_ev": 3.176, "hse06_gap_ev": 4.161, "relaxation": {"converged": true, "steps": 10, "energy_change_ev": -0.154, "largest_force_left_ev_per_angstrom": 0.028}, "structure_from_the_learned_potential": {"cubic_cell_side_angstrom": 10.084, "positions_angstrom": {"Al": [[4.18, 4.245, 7.166], [8.085, 2.292, 4.542], [1.879, 3.916, 5.094], [6.837, 5.445, 8.547], [8.732, 5.062, 2.615], [2.993, 7.102, 2.227], [6.356, 0.143, 7.724], [9.319, 4.301, 5.592], [2.559, 0.013, 1.013], [0.675, 1.688, 7.11], [8.274, 2.6, 7.957], [0.375, 2.068, 2.701], [7.754, 1.106, 0.347], [2.931, 2.861, 2.229]], "N": [[3.268, 8.881, 2.231], [9.594, 4.729, 1.021], [0.769, 5.497, 9.06], [8.18, 6.625, 9.192], [0.891, 8.067, 5.01], [4.708, 3.536, 2.437], [0.258, 0.193, 6.063]], "O": [[6.848, 0.019, 6.054], [7.963, 8.578, 4.367], [6.538, 2.086, 3.939], [1.839, 1.345, 1.989], [3.358, 5.586, 7.95], [9.637, 6.405, 3.284], [3.918, 7.487, 9.892], [1.967, 6.408, 0.925], [3.46, 3.999, 5.644], [5.614, 5.49, 9.744], [4.665, 0.282, 7.707], [8.433, 9.355, 0.34], [3.17, 9.786, 4.913], [8.188, 2.873, 6.211], [4.289, 1.138, 2.942], [8.161, 4.221, 8.691], [1.626, 3.198, 3.49], [10.051, 9.214, 2.557], [5.63, 5.363, 4.4], [6.488, 1.545, 1.39], [2.268, 0.976, 7.459], [2.29, 6.283, 3.568], [7.031, 5.112, 2.272], [6.401, 7.815, 0.784], [3.422, 0.94, 9.918], [5.878, 5.089, 7.048], [6.175, 7.442, 5.882], [4.648, 6.25, 2.021], [5.455, 9.085, 3.948], [8.057, 5.543, 5.755], [0.723, 5.33, 5.312], [2.039, 8.131, 7.709], [9.373, 1.311, 1.23], [8.965, 3.731, 3.839], [7.192, 1.422, 8.748], [4.129, 2.834, 8.156], [1.096, 9.402, 0.229], [9.367, 1.245, 3.883], [0.651, 3.113, 6.097], [2.204, 3.812, 0.927], [6.865, 8.788, 8.477], [9.757, 1.938, 8.455]], "Si": [[0.843, 6.555, 4.22], [1.159, 4.959, 0.636], [4.015, 9.685, 3.493], [6.532, 8.836, 5.113], [7.532, 8.081, 9.713], [5.194, 6.772, 0.509], [3.651, 1.318, 8.378], [5.522, 4.972, 2.812], [9.895, 9.789, 1.073], [5.615, 2.096, 2.637], [6.49, 5.856, 5.671], [9.203, 5.322, 9.525]], "Ta": [[2.372, 6.724, 8.92], [9.619, 9.387, 4.422], [1.889, 9.299, 6.212]]}}, "structure_relaxed_by_dft": {"cubic_cell_side_angstrom": 10.084, "positions_angstrom": {"Al": [[4.198, 4.23, 7.209], [8.076, 2.288, 4.515], [1.918, 3.976, 5.113], [6.855, 5.428, 8.545], [8.732, 5.076, 2.589], [2.983, 7.105, 2.176], [6.317, 0.119, 7.76], [9.357, 4.293, 5.567], [2.502, 0.075, 1.09], [0.741, 1.712, 7.083], [8.31, 2.567, 7.92], [0.322, 2.214, 2.794], [7.701, 1.11, 0.343], [2.896, 2.894, 2.228]], "N": [[3.193, 8.892, 2.275], [9.607, 4.719, 1.013], [0.79, 5.441, 9.026], [8.193, 6.602, 9.207], [0.969, 8.094, 4.958], [4.676, 3.522, 2.449], [0.356, 0.231, 5.999]], "O": [[6.699, 0.021, 6.067], [8.013, 8.58, 4.515], [6.533, 2.109, 3.907], [1.753, 1.394, 2.074], [3.374, 5.613, 7.946], [9.654, 6.406, 3.272], [3.887, 7.444, 9.929], [1.923, 6.418, 0.898], [3.483, 3.985, 5.696], [5.622, 5.474, 9.726], [4.635, 0.209, 7.898], [8.413, 9.378, 0.298], [3.268, 9.761, 4.958], [8.207, 2.873, 6.174], [4.293, 1.095, 2.942], [8.18, 4.2, 8.667], [1.641, 3.307, 3.499], [9.946, 9.203, 2.51], [5.616, 5.348, 4.389], [6.417, 1.536, 1.355], [2.307, 0.997, 7.491], [2.307, 6.261, 3.529], [7.023, 5.068, 2.277], [6.398, 7.8, 0.754], [3.362, 1.049, 10.027], [5.904, 5.057, 7.043], [6.175, 7.408, 5.894], [4.652, 6.238, 2.01], [5.493, 9.005, 3.901], [8.059, 5.505, 5.673], [0.742, 5.374, 5.325], [1.956, 8.112, 7.73], [9.3, 1.357, 1.215], [9.035, 3.681, 3.766], [7.203, 1.416, 8.717], [4.186, 2.827, 8.203], [1.071, 9.493, 0.239], [9.358, 1.226, 3.895], [0.677, 3.146, 6.082], [2.228, 3.819, 0.898], [6.877, 8.742, 8.439], [9.802, 1.94, 8.411]], "Si": [[0.875, 6.559, 4.199], [1.169, 4.944, 0.61], [4.044, 9.648, 3.499], [6.515, 8.812, 5.139], [7.541, 8.072, 9.694], [5.198, 6.748, 0.496], [3.647, 1.33, 8.471], [5.507, 4.949, 2.808], [9.85, 9.865, 1.047], [5.579, 2.082, 2.627], [6.488, 5.826, 5.654], [9.229, 5.299, 9.505]], "Ta": [[2.351, 6.719, 8.906], [9.671, 9.368, 4.385], [1.944, 9.306, 6.225]]}}, "run_times": ["a learned potential's quench at 7 K/ps in LAMMPS, 4 melts to a run, 4 runs (397 atoms): 3,292 to 3,937 s each on 4 vCPUs (AMD EPYC).", "a learned potential's quench of 6 small cells in LAMMPS (81 atoms): 190 s on 4 vCPUs (AMD EPYC).", "r²SCAN relaxation, 6 runs (78 to 81 atoms): 27 to 150 s each on 16 vCPUs (AMD EPYC, Intel Xeon).", "r²SCAN single point, 6 runs (78 to 81 atoms): 6 to 14 s each on 16 vCPUs (AMD EPYC, Intel Xeon).", "HSE06 single point, 6 runs (78 to 81 atoms): 12 to 31 s each on 16 vCPUs (AMD EPYC, Intel Xeon)."]}